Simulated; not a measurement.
{"formula": "Pt6CdSn", "space_group": "P4/mmm", "property": "Bader charges", "method": {"name": "r²SCAN, with Bader's analysis of the density", "program": "our DFT code", "known_error": "In our tests on over 100 crystals, our DFT code's and VASP's mean charges of an element differed by 0.01 e in the median, and by about 0.3 e at most, in perchlorates, where our DFT code's match a calculation with all the electrons."}, "notes": ["A Bader charge is not an oxidation state: in a salt it's usually smaller, and in an alloy it also counts how the atoms share the space.", "Our own script averages the atoms' charges, and gives any maximum of the density on a bond between two like atoms of a non-metal or metalloid to those atoms.", "Electrons between the atoms, as in an electride, count as an atom's unless the density has a maximum there.", "The values leave out spin–orbit coupling."], "structure": {"cell": {"a": 5.661, "c": 4.032}, "sites": [["Pt", "2e", 0, 0.5, 0.5], ["Pt", "4j", 0.2511, 0.2511, 0], ["Cd", "1b", 0, 0, 0.5], ["Sn", "1d", 0.5, 0.5, 0.5]], "relaxed_in": "r²SCAN", "starting_structure": "a guess, made by putting other elements into another crystal's structure, and relaxing or resizing it with learned potentials"}, "values": {"mean_charges_e": {"Pt": -0.34, "Cd": 0.76, "Sn": 1.27}, "mean_basin_volumes_Å3": {"Pt": 17.2, "Cd": 13.0, "Sn": 13.3}}, "ground_state": {"method": "r²SCAN", "program": "our DFT code", "energy_above_hull_meV_per_atom": 0, "magnetic_order": "none"}, "run_times": {"this_property": ["Our DFT code, r²SCAN single point with Bader charges (8 atoms, 648 k-points): 29 s on 4 vCPUs (Intel Xeon)."]}}